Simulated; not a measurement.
{"formula": "Y2AuSb4", "space_group": "P-4m2", "property": "Bader charges", "method": {"name": "r²SCAN+rVV10, with Bader's analysis of the density", "program": "our DFT code", "known_error": "In our tests on over 100 crystals, our DFT code's and VASP's mean charges of an element differed by 0.01 e in the median, and by about 0.3 e at most, in perchlorates, where our DFT code's match a calculation with all the electrons."}, "notes": ["A Bader charge is not an oxidation state: in a salt it's usually smaller, and in an alloy it also counts how the atoms share the space.", "Our own script averages the atoms' charges, and gives any maximum of the density on a bond between two like atoms of a non-metal or metalloid to those atoms.", "Electrons between the atoms, as in an electride, count as an atom's unless the density has a maximum there.", "The values leave out spin–orbit coupling."], "values": {"mean_charges_e": {"Y": 1.7, "Au": -1.04, "Sb": -0.59}, "mean_basin_volumes_Å3": {"Y": 16.4, "Au": 25.8, "Sb": 31.2}}, "structure": {"cell": {"a": 4.363, "c": 9.632}, "sites": [["Y", "2g", 0, 0.5, 0.2428], ["Au", "1a", 0, 0, 0], ["Sb", "1c", 0.5, 0.5, 0.5], ["Sb", "1d", 0, 0, 0.5], ["Sb", "2g", 0, 0.5, 0.8379]], "relaxed_in": "r²SCAN+rVV10", "starting_structure": "a guess, made by putting other elements into a known structure and scaling its cell"}, "ground_state": {"method": "r²SCAN+rVV10", "program": "our DFT code", "energy_above_hull_meV_per_atom": 40, "magnetic_order": "none"}, "run_times": {"this_property": ["Our DFT code, r²SCAN+rVV10 single point with Bader charges (7 atoms, 486 k-points): 26 s on 4 vCPUs (AMD EPYC)."]}}